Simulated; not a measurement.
{"material": "Pnma YF₃(101) on R3m InSe(0001)", "family": "junctions of semiconductors and insulators", "design": {"substrate": "InSe R3m", "film": "YF3", "fit": 1}, "method": "One abrupt interface between two stoichiometric slabs in vacuum, at 0 K, with the film strained to the substrate. Indices are on the axes of each space group's standard setting. Each crystal was relaxed beforehand in r²SCAN+rVV10 in VASP. The learned potential PET-MAD ranked its faces and endings, and with D3 chose the arrangement, and but for magnetic metals and some other magnets set the film's thinning and inner displacements and each slab's far face, which DFT holds as they are. r²SCAN+rVV10 in our DFT code (PAW, 480 eV, dipole correction) relaxed up to 6 Å on each side of the interface, and the same atoms of each slab alone, for up to three pairs of endings. The values are those of the pair with the highest work of separation less the cost of its two cuts, which is the potential's less what the bare slabs gain in DFT. Band edges are those of the unstrained bulk crystals in HSE06, plus any spin–orbit shift from r²SCAN in VASP, lined up by the atoms' potentials in each slab's middle, and followed to the interface along any field there.", "check_against_measurements": {"summary": "The valence offsets were compared with published measurements on 103 pairs, whatever face was measured, and the conduction offsets on 40, many of them derived from measured gaps. They were 0.91 and 0.93 eV off (root mean square). Half of the valence offsets were within 0.38 eV, but 19 missed by over 1 eV, and the worst by 3.9 eV. Sorted afterwards, those with a face that is said to be made neutral by a partly filled plane, or with a warning of a field, did no better than predicting no change, and those with a gap of over 6 eV were about 1.2 eV off. The work and the dipole are unchecked. About a fifth of the library was added after this comparison: most of its magnets, ordered alloys and semimetals, every crystal of over 24 atoms, and those with Pr, Nd or a noble gas.", "properties": {"valence offset": {"bar": "missed, with a mean error in a change of 0.92 eV, against a bar of 0.35 and 1.76 for predicting no change", "least_change_taken_as_resolved": "0.95 eV"}, "conduction offset": {"bar": "missed, with a mean error in a change of 0.70 eV, against a bar of 0.35 and 1.42 for predicting no change", "least_change_taken_as_resolved": "0.95 eV"}}}, "known_limit": "Our DFT code often warns that a k-mesh, which is shifted off Γ, lacks the crystal's symmetry. For 107 bulk crystals with that warning, the HSE06 gaps were within 0.1 eV of VASP's. Its effect on the slabs is untested.", "warnings": ["Nothing tests how far the two crystals would react in time, or whether this interface could be grown. Other faces, endings or oxygen contents can give very different values."], "caution": "Some of these results are doubtful; see the notes after them.", "substrate": {"formula": "InSe", "space_group": "R3m", "lattice_lengths_A": [4.022, 4.022, 25.297], "face": "(0001)", "cells_in_the_ending": 1, "outer_planes_before_relaxing": "Se, In at 1.3 Å", "on_the_relaxed_bare_face": "each element's outermost atom lies at a depth of 0.0 Å for Se and 1.3 Å for In", "hse06_gap_eV": 1.12, "r2scan_rvv10_gap_without_spin_orbit_coupling_eV": 0.8, "spin_orbit_coupling_included": true, "bare_ionisation_energy_eV": 5.68, "bare_electron_affinity_eV": 4.55}, "film": {"formula": "YF3", "space_group": "Pnma", "lattice_lengths_A": [6.37, 6.835, 4.34], "face": "(101)", "cells_in_the_ending": 1, "outer_planes_before_relaxing": "F, F at 0.6 Å, F₂ at 1.0 Å, Y at 1.3 Å (the cut goes through a plane of F₂, and leaves it partly filled, with F)", "on_the_relaxed_bare_face": "each element's outermost atom lies at a depth of 0.0 Å for F and 1.2 Å for Y", "note": "The lattice lengths are the unstrained crystal's, and the bare levels the strained film's.", "hse06_gap_eV": 10.31, "r2scan_rvv10_gap_without_spin_orbit_coupling_eV": 8.72, "spin_orbit_coupling_included": true, "bare_ionisation_energy_eV": 10.78, "bare_electron_affinity_eV": 0.47}, "fit": "1 cell of YF₃(101) on 4 of InSe(0001), with [010] along [10-10], in 56.0 Å² and 144 atoms; the film is strained by +4.4% and +1.9% in the plane and −2.2% along its normal", "values": {"valence_offset_eV": -4.8, "conduction_offset_eV": 4.39, "work_of_separation_J_per_m2": 0.31, "shortest_distance_across_A": 2.86, "interface_dipole_eV": 0.31, "alignment": "straddling (type I), with the lower conduction edge in InSe and the higher valence edge in InSe"}, "standard_errors": {}, "definitions": {"valence_offset_eV": "The film's valence edge less the substrate's.", "conduction_offset_eV": "The film's conduction edge less the substrate's.", "work_of_separation_J_per_m2": "The energy to part the interface into two relaxed slabs, with the film still strained.", "shortest_distance_across_A": "The shortest distance between an atom of the substrate and one of the film.", "interface_dipole_eV": "How far joining raises the film's levels against the substrate's, from where a common vacuum level puts them."}, "search": ["the learned potential PET-MAD, with D3's dispersion, relaxed 32 placings, and has a work of separation of 0.32 J/m² for this one", "InSe ends, before relaxing and in one cell of its face, in Se, In at 1.3 Å", "YF₃ ends, before relaxing and in one cell of its face, in F, F at 0.6 Å, F₂ at 1.0 Å, Y at 1.3 Å (the cut goes through a plane of F₂, and leaves it partly filled, with F)"], "other_endings": [], "bonding": "shortest distance across 2.86 Å (F–Se, the film's atom first); contacts within 1.17 times their covalent radii and 0.7 Å of both atoms' shortest: Y–Se 3.6 per nm² at 3.19–3.44 Å", "structure": {"cell_A": [[0.0, 6.966, 0.0], [-8.044, 0.0, 0.0], [0.0, 0.0, 60.48]], "symbols": "Se In In Se Se In In Se Se In In Se Se In In Se Se In In Se Se In In Se Se In In Se Se In In Se Se In In Se Se In In Se Se In In Se Se In In Se F F F F Y Y F F F F Y Y F F F F F F F F Y Y F F F F Y Y F F F F F F F F Y Y F F F F Y Y F F F F F F F F Y Y F F F F Y Y F F F F F F F F Y Y F F F F Y Y F F F F F F F F Y Y F F F F Y Y F F F F", "substrate_atoms": 48, "positions_from_the_learned_potential_A": [[-2.01, 3.49, 7.56], [-4.02, 2.33, 8.83], [-4.02, 2.32, 11.63], [-0.0, 0.0, 12.9], [-4.02, 2.32, 16.0], [-2.01, 1.16, 17.27], [-2.01, 1.16, 20.06], [-4.02, 2.32, 21.33], [-2.01, 1.16, 24.43], [-4.02, 6.96, 25.67], [-6.05, 3.56, 28.5], [-2.06, 1.17, 29.66], [-4.02, 0.01, 7.56], [-6.03, 5.81, 8.83], [-6.03, 5.81, 11.63], [-2.01, 3.48, 12.9], [-6.03, 5.81, 16.0], [-4.02, 4.64, 17.27], [-4.02, 4.64, 20.06], [-6.03, 5.81, 21.33], [-4.02, 4.64, 24.43], [-6.03, 3.49, 25.7], [-0.03, 6.95, 28.53], [-4.03, 4.67, 29.79], [-6.03, 3.49, 7.56], [-8.04, 2.33, 8.83], [-0.0, 2.32, 11.63], [-4.02, 0.0, 12.9], [-0.0, 2.32, 16.0], [-6.03, 1.16, 17.27], [-6.03, 1.16, 20.06], [0.0, 2.32, 21.33], [-6.03, 1.16, 24.43], [-8.04, 6.96, 25.72], [-2.01, 3.53, 28.53], [-5.99, 1.17, 29.63], [-8.04, 0.01, 7.56], [-2.01, 5.81, 8.83], [-2.01, 5.81, 11.63], [-6.03, 3.48, 12.9], [-2.01, 5.81, 16.0], [-8.04, 4.64, 17.27], [0.0, 4.64, 20.06], [-2.01, 5.81, 21.33], [-0.0, 4.64, 24.43], [-2.01, 3.49, 25.72], [-4.0, 6.93, 28.43], [-8.04, 4.65, 29.85], [-0.58, 4.65, 52.92], [-4.49, 4.65, 52.32], [-6.31, 6.74, 52.12], [-6.31, 2.56, 52.12], [-2.41, 4.65, 51.67], [-6.74, 4.65, 51.44], [-3.07, 6.87, 51.42], [-3.07, 2.43, 51.42], [-0.7, 6.09, 50.89], [-0.7, 3.21, 50.89], [-5.17, 1.17, 50.85], [-1.48, 1.16, 50.28], [-5.3, 5.95, 50.01], [-5.3, 3.34, 50.01], [-7.17, 1.16, 49.64], [-2.75, 4.65, 49.52], [-3.53, 1.16, 49.12], [-7.32, 4.65, 48.92], [-1.09, 6.85, 48.46], [-1.09, 2.44, 48.46], [-5.06, 4.65, 48.2], [-1.34, 4.65, 47.73], [-5.66, 6.85, 47.65], [-5.66, 2.44, 47.66], [-3.27, 5.94, 47.36], [-3.28, 3.36, 47.35], [-7.59, 1.16, 47.28], [-3.92, 1.16, 46.83], [-7.87, 5.94, 46.53], [-7.87, 3.35, 46.53], [-1.64, 1.17, 46.1], [-5.39, 4.64, 45.99], [-6.09, 1.16, 45.52], [-1.8, 4.64, 45.41], [-3.62, 6.83, 44.98], [-3.62, 2.46, 44.98], [-7.56, 4.65, 44.68], [-3.9, 4.64, 44.23], [-0.17, 6.83, 44.15], [-0.16, 2.45, 44.16], [-5.82, 5.94, 43.85], [-5.83, 3.36, 43.85], [-2.09, 1.16, 43.77], [-6.47, 1.16, 43.32], [-2.37, 5.94, 43.03], [-2.37, 3.35, 43.03], [-4.19, 1.17, 42.59], [-7.94, 4.64, 42.48], [-0.6, 1.16, 42.01], [-4.35, 4.64, 41.9], [-6.17, 6.83, 41.47], [-6.17, 2.46, 41.47], [-2.07, 4.65, 41.17], [-6.45, 4.64, 40.72], [-2.72, 6.83, 40.64], [-2.71, 2.45, 40.65], [-0.33, 5.94, 40.34], [-0.34, 3.36, 40.34], [-4.64, 1.16, 40.27], [-0.98, 1.16, 39.81], [-4.92, 5.94, 39.52], [-4.92, 3.35, 39.52], [-6.74, 1.17, 39.09], [-2.45, 4.64, 38.97], [-3.15, 1.16, 38.5], [-6.9, 4.64, 38.39], [-0.67, 6.83, 37.96], [-0.67, 2.46, 37.96], [-4.62, 4.65, 37.66], [-0.96, 4.64, 37.22], [-5.23, 6.84, 37.11], [-5.23, 2.46, 37.11], [-2.87, 5.92, 36.84], [-2.87, 3.37, 36.83], [-7.19, 1.17, 36.76], [-3.47, 1.16, 36.3], [-7.44, 5.93, 36.04], [-7.44, 3.37, 36.04], [-1.21, 1.17, 35.55], [-5.0, 4.65, 35.36], [-5.78, 1.17, 34.97], [-1.36, 4.65, 34.84], [-3.23, 6.81, 34.48], [-3.23, 2.48, 34.48], [-7.05, 4.65, 34.21], [-3.37, 4.64, 33.63], [-7.81, 6.68, 33.6], [-7.8, 2.63, 33.59], [-5.45, 5.91, 33.05], [-5.44, 3.39, 33.04], [-1.83, 1.16, 33.08], [-6.13, 1.17, 32.81], [-2.21, 6.03, 32.35], [-2.21, 3.26, 32.35], [-4.01, 1.16, 32.24], [-0.02, 1.16, 31.65]], "relaxed_positions_A": [[-2.01, 3.49, 7.56], [-4.02, 2.33, 8.83], [-4.02, 2.32, 11.63], [0.0, 0.0, 12.9], [-4.02, 2.32, 16.0], [-2.01, 1.16, 17.27], [-2.01, 1.16, 20.06], [-4.02, 2.32, 21.33], [-2.01, 1.16, 24.43], [-4.02, 6.96, 25.67], [-6.04, 3.57, 28.48], [-2.07, 1.16, 29.67], [-4.02, 0.01, 7.56], [-6.03, 5.81, 8.83], [-6.03, 5.81, 11.63], [-2.01, 3.48, 12.9], [-6.03, 5.81, 16.0], [-4.02, 4.64, 17.27], [-4.02, 4.64, 20.06], [-6.03, 5.81, 21.33], [-4.02, 4.64, 24.43], [-6.03, 3.49, 25.69], [-0.03, 6.95, 28.52], [-4.04, 4.67, 29.79], [-6.03, 3.49, 7.56], [-8.04, 2.33, 8.83], [0.0, 2.32, 11.63], [-4.02, 0.0, 12.9], [0.0, 2.32, 16.0], [-6.03, 1.16, 17.27], [-6.03, 1.16, 20.06], [0.0, 2.32, 21.33], [-6.03, 1.16, 24.43], [-8.04, 6.96, 25.72], [-2.01, 3.53, 28.53], [-5.99, 1.18, 29.62], [-8.04, 0.01, 7.56], [-2.01, 5.81, 8.83], [-2.01, 5.81, 11.63], [-6.03, 3.48, 12.9], [-2.01, 5.81, 16.0], [-8.04, 4.64, 17.27], [0.0, 4.64, 20.06], [-2.01, 5.81, 21.33], [0.0, 4.64, 24.43], [-2.01, 3.49, 25.72], [-4.0, 6.92, 28.42], [-8.04, 4.65, 29.83], [-0.57, 4.65, 52.9], [-4.48, 4.65, 52.29], [-6.3, 6.74, 52.1], [-6.3, 2.56, 52.1], [-2.4, 4.65, 51.65], [-6.73, 4.65, 51.41], [-3.06, 6.87, 51.4], [-3.06, 2.43, 51.4], [-0.69, 6.09, 50.87], [-0.69, 3.21, 50.87], [-5.17, 1.16, 50.83], [-1.47, 1.16, 50.26], [-5.29, 5.95, 49.99], [-5.29, 3.34, 49.99], [-7.16, 1.16, 49.62], [-2.74, 4.65, 49.49], [-3.52, 1.16, 49.1], [-7.31, 4.65, 48.9], [-1.08, 6.85, 48.44], [-1.08, 2.44, 48.44], [-5.05, 4.65, 48.18], [-1.33, 4.65, 47.71], [-5.65, 6.85, 47.63], [-5.65, 2.44, 47.63], [-3.27, 5.94, 47.34], [-3.27, 3.36, 47.33], [-7.58, 1.16, 47.26], [-3.92, 1.16, 46.81], [-7.86, 5.94, 46.51], [-7.86, 3.35, 46.51], [-1.64, 1.17, 46.08], [-5.38, 4.64, 45.97], [-6.08, 1.16, 45.5], [-1.79, 4.64, 45.39], [-3.61, 6.83, 44.95], [-3.61, 2.46, 44.95], [-7.55, 4.65, 44.66], [-3.89, 4.64, 44.2], [-0.16, 6.83, 44.13], [-0.15, 2.45, 44.13], [-5.82, 5.94, 43.83], [-5.82, 3.36, 43.82], [-2.08, 1.16, 43.75], [-6.47, 1.16, 43.3], [-2.36, 5.94, 43.0], [-2.37, 3.35, 43.0], [-4.19, 1.17, 42.57], [-7.93, 4.64, 42.46], [-0.59, 1.16, 41.99], [-4.34, 4.64, 41.88], [-6.16, 6.83, 41.45], [-6.16, 2.46, 41.44], [-2.06, 4.65, 41.15], [-6.44, 4.64, 40.7], [-2.71, 6.83, 40.62], [-2.7, 2.45, 40.62], [-0.32, 5.94, 40.32], [-0.33, 3.36, 40.31], [-4.63, 1.16, 40.24], [-0.97, 1.16, 39.79], [-4.91, 5.94, 39.49], [-4.92, 3.35, 39.49], [-6.74, 1.17, 39.06], [-2.44, 4.64, 38.95], [-3.14, 1.16, 38.48], [-6.89, 4.64, 38.37], [-0.66, 6.83, 37.94], [-0.66, 2.46, 37.94], [-4.61, 4.65, 37.64], [-0.95, 4.64, 37.19], [-5.24, 6.84, 37.09], [-5.23, 2.46, 37.09], [-2.87, 5.93, 36.83], [-2.87, 3.37, 36.83], [-7.19, 1.16, 36.75], [-3.48, 1.16, 36.28], [-7.43, 5.92, 36.02], [-7.43, 3.37, 36.02], [-1.22, 1.16, 35.53], [-5.0, 4.65, 35.35], [-5.78, 1.16, 34.96], [-1.37, 4.65, 34.84], [-3.24, 6.81, 34.48], [-3.24, 2.48, 34.48], [-7.05, 4.65, 34.2], [-3.37, 4.65, 33.62], [-7.81, 6.67, 33.6], [-7.8, 2.62, 33.6], [-5.44, 5.91, 33.05], [-5.44, 3.38, 33.05], [-1.82, 1.16, 33.1], [-6.13, 1.16, 32.81], [-2.2, 6.03, 32.37], [-2.2, 3.26, 32.36], [-4.0, 1.16, 32.27], [-0.02, 1.16, 31.67]], "largest_force_eV_per_A": 0.076}, "notes_on_the_results": {"warnings": ["In the slab of YF₃, the elements' potentials have shifted from the bulk's by amounts that differ by 0.32 eV, and their mean places its edges.", "YF₃'s bare levels, and so the dipole, are those of its partly filled plane, and may be far from a real surface's. So may the line-up, where the crystals hardly bond."]}, "run_times": ["structure search with the learned potential PET-MAD and D3 (144 atoms): 291 s on 16 vCPUs (AMD EPYC).", "r²SCAN+rVV10 potentials and edges of a bulk crystal in our DFT code, 2 runs (4 to 16 atoms): 5 to 8 s each on 16 vCPUs (AMD EPYC, Intel Xeon).", "HSE06 band edges of a bulk crystal in our DFT code, 2 runs (4 to 16 atoms): 9 to 13 s each on 16 vCPUs (AMD EPYC, Intel Xeon).", "r²SCAN+rVV10 relaxation of a slab in our DFT code, 3 runs (48 to 144 atoms): 28 to 231 s each on 16 vCPUs (AMD EPYC, Intel Xeon).", "r²SCAN+rVV10 single point of a slab in our DFT code, 3 runs (48 to 144 atoms): 61 to 353 s each on 16 vCPUs (Intel Xeon)."]}